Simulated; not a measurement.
{"formula": "Ra2B2O5", "space_group": "P-1", "property": "effective masses", "method": {"name": "r²SCAN without spin–orbit coupling or phonons, as the bare bands' conductivity masses, averaged over each edge's carriers at 300 K", "program": "The DFT code and BoltzTraP2 26.3.1"}, "notes": ["A carrier's mass is the harmonic mean over directions.", "The distance to the next band is the least at one k-point, among the states within 0.1 eV of the edge.", "Spin–orbit coupling on its heavy atoms can change the masses markedly.", "Coordinates of k are in the reciprocal axes of the conventional cell.", "The remaining notes are on the crystal's structure and ground state.", "Nearly all the compounds of Ra from which the hull is built are copies of like elements' compounds, so a missing competing phase is likelier than usual.", "The gap in r²SCAN is typically 20 to 30% too narrow, by our tests."], "caution": "Some of these results are doubtful; see the notes after them.", "values": {"electron_mass_mₑ": 0.44, "electron_masses_by_direction_mₑ": {"at 4° from b": 0.4, "across that direction": 0.46}, "electron_density_of_states_mass_mₑ": 0.43, "effective_density_of_conduction_states_at_300_K_per_cm3": 7.1e+18, "conduction_bottom_at": "Γ", "distance_to_the_next_conduction_band_eV": 1.16, "hole_mass_mₑ": 3.4, "hole_masses_by_direction_mₑ": {"at 20° from the normal to the ab plane": 2.0, "at 24° from b": 3.9, "at 16° from a": 8.6}, "hole_density_of_states_mass_mₑ": 3.5, "effective_density_of_valence_states_at_300_K_per_cm3": 1.6e+20, "valence_top_at": "zone-boundary point k = (0, 0.5, 0)", "distance_to_the_next_valence_band_eV": 0.09}, "structure": {"cell": {"a": 4.553, "b": 6.473, "c": 10.43, "alpha": 78.38, "beta": 88.46, "gamma": 86.89}, "sites": [["Ra", "2i", 0.22, 0.1871, 0.0707], ["Ra", "2i", 0.259, 0.7193, 0.5838], ["B", "2i", 0.3083, 0.6197, 0.2094], ["B", "2i", 0.332, 0.1421, 0.6899], ["O", "2i", 0.2015, 0.4258, 0.2546], ["O", "2i", 0.223, 0.1541, 0.5679], ["O", "2i", 0.2827, 0.7317, 0.0855], ["O", "2i", 0.2838, 0.9843, 0.7936], ["O", "2i", 0.472, 0.6936, 0.3055]], "relaxed_in": "r²SCAN", "starting_structure": "a guess, made by putting other elements into another crystal's structure, with its cell estimated from like compounds, by learned potentials and a fit to DFT's volumes"}, "ground_state": {"method": "r²SCAN", "program": "dft", "energy_above_hull_meV_per_atom": 0, "magnetic_order": "none"}, "notes_on_the_results": {"on_the_method": {"known_error": "We have no test on bands as narrow as its holes', whose masses depend strongly on the functional, and whose real carriers often hop as small polarons, while in our tests the electrons' masses of 12 semiconductors were 8% off HSE06's."}}, "run_times": {"this_property": ["r²SCAN single point with band energies, 5 runs (18 atoms, 32 k-points): from 18 s (bands at 91 k-points) to 80 s (bands at 320 k-points) on 16 vCPUs, summing to 3.4 min.", "BoltzTraP2, band interpolation and Boltzmann transport (18 atoms, 5 bands, 618 irreducible k-points): 7 s on 4 vCPUs (AMD EPYC).", "Together these used 55 vCPU-minutes."]}}